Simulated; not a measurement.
{"film": "amorphous Ga–Zn oxide (Ga:Zn = 5:1)", "defect": "one F in place of an O", "series": "F atoms in place of O in amorphous Ga–Zn oxide (Ga:Zn = 5:1), from site to site", "method": "Plane-wave PAW DFT in our DFT code, at the one k-point (¼, ¼, ¼) and at the film's own fixed lattice. r²SCAN found the structures, with the middle of a smooth cutoff at 330 eV in the searches and then at 540 eV. HSE06, DD-PBE0 and HISS are single points at those structures, at 510 eV. DD-PBE0 has 1/ε∞ = 0.309 of exact exchange, by the film's calculated ε∞, and HISS is a double range-separated hybrid. An even number of electrons was relaxed without spin, and then tested for a lower magnetic state in r²SCAN, but not in the hybrids. \"HSE06, relaxed\" is no single point, but has each structure converged again in HSE06. At each charge DFT relaxed starting structures about the site. Where a first round of those gave a form of the wanted sort, with an even number of electrons, a learned potential proposed more. The lowest form of that sort was taken, which needn't be the lowest in the cell. Where hops were searched, it then settled, step by step, into any lower minimum that it reaches with its charge kept, either over less than 0.2 eV or, if that minimum is no hop away, by a way no higher than its lowest hop. The film wasn't annealed about it. At +1 it's the ion F⁻ at the chosen O's site, or within 2.5 Å of it. At −1, r²SCAN searched for a form that traps two further electrons on metals, of which one lies within 4.2 Å of that site or of the ion. Where there is none, or the level (+1/−1) lies over the conduction edge, it's a shallow donor as far as this search shows, and any such trap is at most metastable. Its starts had the ion at or beside its site, so that form and level are for an ion that has had no time to diffuse away. Parting into a neutral vacancy and a distant ion is often lower, and is estimated apart, where both were calculated. That adds the vacancy's formation energy to that of the added ion that is its cell's lowest in r²SCAN, with no interaction or barrier. Charge 0 wasn't searched, since all three traps of one electron that we tested gave it to the band in a larger cell. A hop moves the defect by over 1.5 Å, or changes which anions are bonded to each other. It keeps its charge all the way, and in r²SCAN has a barrier back of at least 0.15 eV. Ways on which the charge leaves for a band weren't aimed at, and don't count. A move of under 2.5 Å counts only if the ion both loses a metal and gains one. Changing places with an O was hardly searched. A hop may only cross the void that it's in, and leaving that can take several times as much, so the lowest doesn't show how mobile it is. Its hops were aimed at places between the film's atoms. Most leave its own site vacant, though an O may move in. Those by way of a second vacancy, which may be far lower, weren't searched. A hop's barrier is r²SCAN's highest saddle over the start, with no zero-point energy or correction for images. Where it has several, those within 0.1 eV of that one were tested too, and some lower ones, as where its prefactor is large. Its rate adds the waiting time over any of them that lengthens the wait by a quarter or more in some method. An untested one may still be the slowest. A rate is along that one way, and counts no time in any minimum but the start. A hop's end may fall further. A single hop may be undone, so these aren't the activation energies of diffusion. Climbing-image nudged elastic bands (NEBs) ran towards the likeliest neighbouring minima. A saddle was sought at each hump, and any that converged was relaxed down both sides, until saddles, or NEBs with no hump, joined the two ends, or a few rounds had run. The lowest hops found are given, with each sort of end in turn. Rates are from harmonic transition-state theory with quantum modes and no thermal expansion, times Skodje and Truhlar's tunnelling factor for a parabolic barrier. A prefactor is one saddle's rate divided by exp(−barrier/kT), so it includes the zero-point energy, which the barrier leaves out. Every method's rate has r²SCAN's prefactor, in which any other mode within 15 cm⁻¹ of zero counts as 15. The modes are the whole cell's, at the lower cutoff. Structures and charges are r²SCAN's. A way that was still unjoined after a few rounds of NEBs was dropped, unless those put it under every joined hop, in which case more were run. In, Ga and Zn count as bonded to O, F or N within 2.65, 2.35 and 2.5 Å, and to Cl within 0.35 more. Two anions are bonded within 2.1 Å, or 2.3 with Cl. A metal's count of O leaves out an added O₂. Its bond to O is broken or made if it passes that length by 0.15 Å on both sides.", "film's_making": "The film is modelled by 8 cubic, periodic and stoichiometric cells of 174 atoms, with no surface and no hydrogen of their own. A learned potential cooled each from a melt, at 10 K/ps from 1,900 to 700 K, at no pressure. r²SCAN relaxed the cells to zero pressure, though a cube keeps a shear stress of about 1 GPa, and aged them: it put a vacancy (neutral, and +2) or a proton at each O, or a hydride beside each metal atom, relaxed, undid that and relaxed again, and kept any form that was over 0.04 eV lower with no O–O or metal–metal bond. A wider search can still find lower ones. A sputtered or ALD film isn't made so, and its structure may differ.", "known_errors": "At 14 sites of seven such defects in two compositions, r²SCAN's search was repeated with about twice the starts and paths. Two, of F and Cl in an O's place, found lower starts and hadn't ended. Of the others' 14 lowest barriers, eight stayed within 0.05 eV, and six fell, by 3 to 23%, so a lower hop is often missed. Converged again in cells four times as large, in r²SCAN at the lower cutoff, 13 barriers moved by 0.06 eV (root mean square; 4% of their mean), and one of them by about 20%. Another, which moves 26 atoms, didn't converge there. At the same structures, 94 r²SCAN barriers, none of them O₂'s, differed in VASP by 0.05 eV (root mean square; 4% of their mean), and the oxide ion's by 9%. Against the RPA at the same structures, 131 barriers of F, Cl, N₂ and the oxide ion differed by 8% in r²SCAN, 4% in HSE06, 5% in DD-PBE0 and 14% in HISS (root mean squares, over their mean of 1.3 eV). These defects' prefactors weren't tested, and nor was the harmonic approximation.", "lab_check": "We know of no measured barrier or rate that is surely this defect's, so these values are unchecked.", "cell": {"atoms": "Ga60 Zn12 O102", "side_Å": 12.89, "film's_density_g/cm³": 5.2}, "site": "cell 2, site 161 (Ga3), an O that was chosen at random, apart from its cell's others", "charges": [{"charge": "+1", "start": {"it_is": "a fluoride ion", "its_anions": [{"atom": "F", "its_metals_(and_how_many_O_each_has)": "Ga at 1.95 Å (4 O), Ga at 2.15 Å (4 O), Ga at 2.18 Å (4 O)", "Bader_charge_e": -0.79}]}, "search": "36 relaxations at neighbouring places, 37 NEBs and 38 saddles, some of which may be the same", "hops": [{"hop": "F moves to another place", "its_move_Å": 3.84, "its_metals": {"kept": "none", "lost": "Ga3", "gained": "Ga2Zn"}, "from_its_site_at_the_start_and_the_end_Å": [0.3, 4.1], "an_O_ends_within_1_Å_of_where_it_was": true, "saddles_on_the_way": 8, "film's_change": {"furthest_move": "F by 3.84 Å", "move_over_0.5_Å": "1 F, 15 O, 5 Ga and 2 Zn", "bonds_broken": "12 Ga–O and 1 Zn–O", "bonds_made": "9 Ga–O and 3 Zn–O"}, "saddle": {"its_unstable_mode_moves_most": "F", "its_anions": [{"atom": "F", "its_metals_(and_how_many_O_each_has)": "Ga at 1.96 Å (4 O), Ga at 2.00 Å (4 O)", "Bader_charge_e": -0.81}], "atoms_within_3.5_Å_of_the_moving_F_xyz": "F 0.00 0.00 0.00; Ga -1.09 -1.51 0.61; Ga 1.55 0.48 -1.18; O 1.67 1.66 0.36; O -2.42 -0.31 -0.02; O 0.38 -1.70 1.82; O 0.29 0.28 -2.53; Ga 1.91 -1.71 0.83; Ga 0.19 2.70 0.11; O 2.26 -1.22 -0.89; O -0.55 -2.75 -0.56; O -1.37 2.53 1.06; Ga -2.80 1.31 0.81; O 2.86 -0.44 1.75; Zn -0.97 1.71 -2.76; O 0.22 2.97 -1.71", "imaginary_wavenumber_cm⁻¹": 64}, "end": {"it_is": "a fluoride ion", "its_anions": [{"atom": "F", "its_metals_(and_how_many_O_each_has)": "Ga at 1.98 Å (4 O), Ga at 2.07 Å (4 O), Zn at 2.07 Å (4 O)", "Bader_charge_e": -0.8}]}, "end_over_the_start_eV": {"r²SCAN": 0.43, "HSE06": 0.38, "DD-PBE0": 0.26, "HISS": 0.08, "HSE06, relaxed": 0.37}, "barrier_eV": {"r²SCAN": 1.21, "HSE06": 1.1, "DD-PBE0": 0.95, "HISS": 0.74, "HSE06, relaxed": 1.1}, "barrier's_range_across_methods": {"eV": 0.47, "percent_of_their_mean": 46}, "zero-point_change_eV": 0.1, "rates": {"100 °C": {"prefactor_THz": 0.61, "log10_of_the_rate_per_second": {"r²SCAN": -4.6, "HSE06": -3.1, "DD-PBE0": -1.1, "HISS": 1.8, "HSE06, relaxed": -3.1}, "range_in_decades": 6.4}, "250 °C": {"prefactor_THz": 1.3, "log10_of_the_rate_per_second": {"r²SCAN": 0.4, "HSE06": 1.5, "DD-PBE0": 2.9, "HISS": 5.0, "HSE06, relaxed": 1.5}, "range_in_decades": 4.6}, "400 °C": {"prefactor_THz": 1.8, "log10_of_the_rate_per_second": {"r²SCAN": 3.2, "HSE06": 4.0, "DD-PBE0": 5.1, "HISS": 6.7, "HSE06, relaxed": 4.0}, "range_in_decades": 3.5}}, "notes": ["Much of the cell rearranges on the way, so its barrier and prefactor may depend strongly on the cell's size."]}], "barriers_of_the_other_hops_that_were_found,_in_r²SCAN_at_the_lower_cutoff_eV": [1.42, 1.51, 2.05, 2.15, 2.59], "notes": ["While its hops were searched, it settled 0.38 eV under the first search's lowest form, in r²SCAN, and they start from there.", "r²SCAN's search also met a minimum 0.20 eV under the start, with the defect 2.9 Å away and 6 of the atoms moved by over 0.5 Å."]}], "note_on_the_runs": "A run of rough relaxations has up to four, with the time of all and the steps of the longest.", "run_times": ["rough r²SCAN relaxations of a search, in our DFT code, 10 runs (174 atoms): 318 to 1,284 s each on 4 vCPUs (AMD EPYC, Intel Xeon).", "rough r²SCAN bands, with their saddles and descents, in our DFT code, 37 runs (174 atoms): 251 to 3,764 s each on 4 vCPUs (AMD EPYC, AMD EPYC 9755, Intel Xeon).", "r²SCAN saddle search and single point, in our DFT code (174 atoms): 380 s on 8 vCPUs (AMD EPYC 9755).", "single points in HSE06, DD-PBE0, HISS, with the search for lower states, in our DFT code, 2 runs (174 atoms): 38 to 39 s each on one H100.", "HSE06 saddle search and single point, in our DFT code (174 atoms): 34 s on one H100.", "r²SCAN relaxation and single point, in our DFT code (174 atoms): 234 s on 8 vCPUs (AMD EPYC 9755).", "HSE06 relaxation and single point, in our DFT code (174 atoms): 22 s on one H100.", "the whole cell's rough r²SCAN force constants, by finite differences, in our DFT code, 2 runs (174 atoms): 212 to 217 s each on one H100."]}